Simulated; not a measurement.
{"series": "Mn at the grain boundaries of Ru (hcp)", "what_changes": "the boundary", "about": "These values are gathered from the members' own records, and the series may have further members that aren't given here. A pair of members is compared in the methods that have both. The methods disagree on it if two put it in opposite orders, each by more than any stated margin, and it's otherwise too close to tell if one is within that margin. Signs are counted likewise. A percentage is null where the mean size is within the margin. Agreement between methods doesn't show that they're right.", "quantities": [{"quantity": "segregation energy, in eV: the guest's lowest form at the boundary less its lowest in the bulk, so negative where it's bound", "methods_and_checks": ["r²SCAN relaxations, from a learned potential's search, with the other methods as single points on those structures, scaled to their own lattices. They're at 0 K, with one guest in a small periodic cell. In our tests on 14 cases in metals, twice the area moved the lowest segregation energy by 0.04 eV on average (6% of the mean size, and at most 0.20 eV), and the change in the work of separation by 0.05 eV on average (5% of the mean size, and at most 0.39 eV). Harder searches on other potentials found a form over 0.05 eV lower, in the bulk or at the boundary, in none of 40 random cases, and on the faces in 1 of 40. This sort missed its lab check, of segregation energies in metals. Differences between guests' enthalpies in one metal were off by 0.43 eV, or 139% of their measured size. The median of three of our higher-energy boundaries stood for a polycrystal. Ours is the lowest site's energy at 0 K, while a measurement is made hot, and averages over many sites."], "members": [{"member": "Σ13 (31-40)[0001] symmetric tilt boundary", "r²SCAN": -0.53}, {"member": "(10-11)[1-210] symmetric tilt boundary", "r²SCAN": -0.24, "PBEsol": -0.32, "RPBE": -0.25}, {"member": "(11-22)[1-100] symmetric tilt boundary", "r²SCAN": -0.18, "RPBE": -0.08}, {"member": "(10-13)[1-210] symmetric tilt boundary", "r²SCAN": -0.32, "PBEsol": -0.18, "RPBE": -0.24}, {"member": "(10-12)[1-210] symmetric tilt boundary", "r²SCAN": -0.38, "PBEsol": -0.53, "RPBE": -0.41}, {"member": "(11-21)[1-100] symmetric tilt boundary", "r²SCAN": -0.37, "PBEsol": -0.24, "RPBE": -0.28}, {"member": "(20-21)[1-210] symmetric tilt boundary", "r²SCAN": -0.41, "RPBE": -0.22}, {"member": "Σ7 (0001) twist boundary", "r²SCAN": -0.33, "PBEsol": -0.08, "RPBE": -0.2}, {"member": "Σ7 (21-30)[0001] symmetric tilt boundary", "r²SCAN": -0.72, "RPBE": -0.43}, {"member": "(11-23)[1-100] symmetric tilt boundary", "r²SCAN": -0.63, "PBEsol": -0.2, "RPBE": -0.4}, {"member": "(21-31) twin boundary", "r²SCAN": -0.38, "RPBE": -0.33}, {"member": "(11-24)[1-100] symmetric tilt boundary", "r²SCAN": -0.4}], "agreement": {"margin": 0.05, "RPBE against r²SCAN": {"on_each_member's_sign": {"agree": 10, "disagree": 0}, "on_each_pair's_order": {"agree": 25, "disagree": 0, "too_close_to_tell": 20}, "mean_difference": 0.112, "mean_absolute_difference_as_percent_of_the_mean_size": 30.3, "mean_absolute_difference_in_changes_between_members_as_percent_of_their_mean_size": 66.1}, "PBEsol against r²SCAN": {"on_each_member's_sign": {"agree": 6, "disagree": 0}, "on_each_pair's_order": {"agree": 3, "disagree": 5, "too_close_to_tell": 7}, "mean_difference": 0.12, "mean_absolute_difference_as_percent_of_the_mean_size": 52.0, "mean_absolute_difference_in_changes_between_members_as_percent_of_their_mean_size": 179.7}}}, {"quantity": "change in the ideal work of separation, in eV for each guest, when the boundary is parted into two free faces, with the guest in its lowest form on or just under either face", "methods_and_checks": ["r²SCAN relaxations, from a learned potential's search, with the other methods as single points on those structures, scaled to their own lattices. They're at 0 K, with one guest in a small periodic cell. In our tests on 14 cases in metals, twice the area moved the lowest segregation energy by 0.04 eV on average (6% of the mean size, and at most 0.20 eV), and the change in the work of separation by 0.05 eV on average (5% of the mean size, and at most 0.39 eV). Harder searches on other potentials found a form over 0.05 eV lower, in the bulk or at the boundary, in none of 40 random cases, and on the faces in 1 of 40. This sort passed its lab check, of the sign of a guest's effect on cohesion in metals. Most of those measurements are loose, and the size of the change is unchecked."], "members": [{"member": "Σ13 (31-40)[0001] symmetric tilt boundary", "r²SCAN": -0.59}, {"member": "(10-11)[1-210] symmetric tilt boundary", "r²SCAN": -0.53, "PBEsol": 0.1, "RPBE": -0.18}, {"member": "(11-22)[1-100] symmetric tilt boundary", "r²SCAN": -0.74, "RPBE": -0.44}, {"member": "(10-13)[1-210] symmetric tilt boundary", "note": "In r²SCAN, on the faces, the cell without the guest is magnetic, which may be an artefact.", "r²SCAN": -0.69, "PBEsol": -0.24, "RPBE": -0.37}, {"member": "(10-12)[1-210] symmetric tilt boundary", "r²SCAN": -0.63, "PBEsol": 0.17, "RPBE": -0.16}, {"member": "(11-21)[1-100] symmetric tilt boundary", "note": "In r²SCAN, on the faces, the cell without the guest is magnetic, which may be an artefact.", "r²SCAN": -0.82, "PBEsol": -0.4, "RPBE": -0.5}, {"member": "(20-21)[1-210] symmetric tilt boundary", "r²SCAN": -0.49, "RPBE": -0.28}, {"member": "Σ7 (0001) twist boundary", "r²SCAN": -0.36, "PBEsol": -0.02, "RPBE": -0.15}, {"member": "Σ7 (21-30)[0001] symmetric tilt boundary", "r²SCAN": -0.46, "RPBE": -0.44}, {"member": "(11-23)[1-100] symmetric tilt boundary", "r²SCAN": -0.55, "PBEsol": -0.37, "RPBE": -0.34}, {"member": "(21-31) twin boundary", "r²SCAN": -0.86, "RPBE": -0.51}, {"member": "(11-24)[1-100] symmetric tilt boundary", "r²SCAN": -0.83}], "agreement": {"margin": 0.05, "RPBE against r²SCAN": {"on_each_member's_sign": {"agree": 10, "disagree": 0}, "on_each_pair's_order": {"agree": 29, "disagree": 6, "too_close_to_tell": 10}, "mean_difference": 0.276, "mean_absolute_difference_as_percent_of_the_mean_size": 45.0, "mean_absolute_difference_in_changes_between_members_as_percent_of_their_mean_size": 68.9}, "PBEsol against r²SCAN": {"on_each_member's_sign": {"agree": 3, "disagree": 2, "too_close_to_tell": 1}, "on_each_pair's_order": {"agree": 8, "disagree": 5, "too_close_to_tell": 2}, "mean_difference": 0.47, "mean_absolute_difference_as_percent_of_the_mean_size": 78.8, "mean_absolute_difference_in_changes_between_members_as_percent_of_their_mean_size": 139.9}}}]}